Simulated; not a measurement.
{"material": "C2/m TaTe₂(20-1) on P6₃/mmc WSe₂(0001)", "family": "metals on semiconductors and insulators", "design": {"substrate": "WSe2", "film": "TaTe2", "fit": 1}, "method": "One abrupt interface between two stoichiometric slabs in vacuum, at 0 K, with the film strained to the substrate. Indices are on the axes of each space group's standard setting. Each crystal was relaxed beforehand in r²SCAN+rVV10 in VASP. The learned potential PET-MAD ranked its faces and endings, and with D3 chose the arrangement, and but for magnetic metals and some other magnets set the film's thinning and inner displacements and each slab's far face, which DFT holds as they are. r²SCAN+rVV10 in our DFT code (PAW, 480 eV, dipole correction) relaxed up to 6 Å on each side of the interface, and the same atoms of each slab alone, for up to three pairs of endings. The values are those of the pair with the highest work of separation less the cost of its two cuts, which is the potential's less what the bare slabs gain in DFT. Band edges are those of the unstrained bulk crystals in HSE06, plus any spin–orbit shift from r²SCAN in VASP, lined up by the atoms' potentials in each slab's middle, and followed to the interface along any field there.", "check_against_measurements": {"summary": "The barriers were compared with published measurements on 249 pairs, whatever face was measured and with a pair's two barriers related by its measured gap, and were 0.45 eV off for electrons and 0.53 for holes (root mean square), with the largest misses on wide gaps. Their differences between two substrates under one metal beat predicting none, though for electrons only narrowly without the gaps of over 5 eV, but those between two metals on one substrate didn't: they were 0.44 eV off against 0.38, though 70% of those measured at 0.2 eV or more had the right sign. The works were compared with those of 62 pairs, mostly from liquid drops on ceramics or glass and then raised by 28% (the median by which the solid metals' calculated surface energies exceed their liquids' measured surface tensions), and were 0.76 J/m² too high on average, most of all on nitrides, SiC and diamond, and their differences were worse than predicting none (1.04 against 0.54 J/m²). The dipole is unchecked. Where two metals' barriers were calculated to differ by 0.65 eV or more, the measured difference was typically a third of that, so a ranking of metals is the calculation's, and may not hold in real contacts. The 25 electron barriers that were calculated at 0.6 eV or less, with 1.5 eV or more for holes, were 0.5 eV too low on average. About a fifth of the library was added after this comparison: most of its magnets, ordered alloys and semimetals, every crystal of over 24 atoms, and those with Pr, Nd or a noble gas. Eleven electron barriers with those metals, seven of them Cr's, were then 0.77 eV off, or 0.43 without Cr on BN, which was 2.2 eV too low. Three more were stopped unfinished.", "properties": {"electron barrier": {"bar": "missed, with an error in a change of substrate of 0.63 eV, against a bar of 0.40 and 1.31 for predicting no change", "least_change_taken_as_resolved": "0.65 eV"}, "hole barrier": {"bar": "missed, with an error in a change of substrate of 0.80 eV, against a bar of 0.40 and 1.71 for predicting no change", "least_change_taken_as_resolved": "0.8 eV"}}, "failed": {"a barrier's change between two metals on one substrate": "an error of 0.44 eV, against a bar of 0.40 and 0.38 for predicting no change", "work of separation": "an error in a change of 1.04 J/m², against a bar of 0.45 and 0.54 for predicting no change"}}, "known_limit": "Against measurements of liquid metals on crystals with a gap, this method's works of separation did worse than predicting no change. They are those of ideal, clean faces, and can be many times the measured ones, above all on diamond, SiC and nitrides.", "warnings": ["Nothing tests how far the two crystals would react in time, or whether this interface could be grown. Other faces, endings or oxygen contents can give very different values."], "substrate": {"formula": "WSe2", "space_group": "P6_3/mmc", "lattice_lengths_A": [3.299, 3.299, 13.083], "face": "(0001)", "cells_in_the_ending": 1, "outer_planes_before_relaxing": "Se, W at 1.7 Å", "on_the_relaxed_bare_face": "each element's outermost atom lies at a depth of 0.0 Å for Se and 1.7 Å for W", "hse06_gap_eV": 1.42, "r2scan_rvv10_gap_without_spin_orbit_coupling_eV": 1.12, "spin_orbit_coupling_included": true, "bare_ionisation_energy_eV": 5.12, "bare_electron_affinity_eV": 3.7}, "film": {"formula": "TaTe2", "space_group": "C2/m", "lattice_lengths_A": [14.91, 3.671, 9.456], "face": "(20-1)", "cells_in_the_ending": 1, "outer_planes_before_relaxing": "Te₂, Te at 0.6 Å, Ta₃ at 2.0 Å", "on_the_relaxed_bare_face": "each element's outermost atom lies at a depth of 0.0 Å for Te and 2.0 Å for Ta", "note": "The lattice lengths are the unstrained crystal's, and the bare levels the strained film's.", "bare_work_function_eV": 4.9}, "fit": "3 cells of TaTe₂(20-1) on 12 of WSe₂(0001), with [1-32] along [1-100], in 113.1 Å² and 198 atoms; the film is strained by +3.8% and +2.3% in the plane and −2.5% along its normal", "values": {"electron_barrier_eV": 1.07, "hole_barrier_eV": 0.35, "work_of_separation_J_per_m2": 0.3, "shortest_distance_across_A": 3.53, "interface_dipole_eV": 0.13}, "standard_errors": {}, "definitions": {"electron_barrier_eV": "The substrate's conduction edge less the Fermi level.", "hole_barrier_eV": "The Fermi level less the substrate's valence edge.", "work_of_separation_J_per_m2": "The energy to part the interface into two relaxed slabs, with the film still strained.", "shortest_distance_across_A": "The shortest distance between an atom of the substrate and one of the film.", "interface_dipole_eV": "How far joining raises the film's levels against the substrate's, from where a common vacuum level puts them."}, "search": ["the learned potential PET-MAD, with D3's dispersion, relaxed 32 placings, and has a work of separation of 0.35 J/m² for this one", "WSe₂ ends, before relaxing and in one cell of its face, in Se, W at 1.7 Å", "TaTe₂ ends, before relaxing and in one cell of its face, in Te₂, Te at 0.6 Å, Ta₃ at 2.0 Å"], "other_endings": [], "bonding": "shortest distance across 3.53 Å (Te–Se, the film's atom first); contacts within 1.17 times their covalent radii and 0.7 Å of both atoms' shortest: none", "structure": {"cell_A": [[0.0, 11.429, 0.0], [-9.898, -5.715, 0.0], [0.0, 0.0, 50.4]], "symbols": "Se W Se Se W Se Se W Se Se W Se Se W Se Se W Se Se W Se Se W Se Se W Se Se W Se Se W Se Se W Se Se W Se Se W Se Se W Se Se W Se Se W Se Se W Se Se W Se Se W Se Se W Se Se W Se Se W Se Se W Se Se W Se Se W Se Se W Se Se W Se Se W Se Se W Se Se W Se Se W Se Se W Se Se W Se Se W Se Se W Se Se W Se Se W Se Se W Se Se W Se Se W Se Se W Se Se W Se Se W Se Se W Se Se W Se Se W Se Se W Se Te Te Te Ta Ta Ta Te Te Te Te Te Te Ta Ta Ta Te Te Te Te Te Te Ta Ta Ta Te Te Te Te Te Te Ta Ta Ta Te Te Te Te Te Te Ta Ta Ta Te Te Te Te Te Te Ta Ta Ta Te Te Te", "substrate_atoms": 144, "positions_from_the_learned_potential_A": [[-6.59, -1.91, 6.72], [-8.24, -0.96, 8.39], [-6.59, -1.91, 10.05], [-8.25, -0.95, 13.36], [-6.6, -1.9, 15.03], [-8.25, -0.95, 16.7], [-6.6, -1.9, 19.91], [-8.25, -0.95, 21.57], [-6.6, -1.9, 23.24], [-8.26, -0.94, 26.55], [-6.61, -1.9, 28.21], [-8.25, -0.94, 29.88], [-3.29, 9.52, 6.72], [-4.95, -0.96, 8.39], [-3.3, 9.52, 10.05], [-4.95, -0.95, 13.36], [-3.3, -1.9, 15.03], [-4.95, -0.95, 16.7], [-3.3, -1.9, 19.91], [-4.95, -0.95, 21.57], [-3.3, -1.9, 23.24], [-4.95, -0.94, 26.55], [-3.3, -1.9, 28.2], [-4.95, -0.95, 29.85], [-4.94, 0.95, 6.72], [-6.59, 1.9, 8.39], [-4.95, 0.95, 10.05], [-6.6, 1.9, 13.36], [-4.95, 0.95, 15.03], [-6.6, 1.9, 16.7], [-4.95, 0.95, 19.91], [-6.6, 1.9, 21.57], [-4.95, 0.95, 23.24], [-6.6, 1.91, 26.55], [-4.95, 0.96, 28.21], [-6.6, 1.91, 29.88], [-6.59, 3.8, 6.72], [-8.24, 4.76, 8.39], [-6.59, 3.8, 10.05], [-8.25, 4.76, 13.36], [-6.6, 3.81, 15.03], [-8.25, 4.76, 16.7], [-6.6, 3.81, 19.91], [-8.25, 4.76, 21.57], [-6.6, 3.81, 23.24], [-8.25, 4.77, 26.55], [-6.6, 3.81, 28.21], [-8.25, 4.76, 29.86], [-1.64, 0.95, 6.72], [-3.3, 1.9, 8.39], [-1.65, 0.95, 10.05], [-3.3, 1.9, 13.36], [-1.65, 0.95, 15.03], [-3.3, 1.9, 16.7], [-1.65, 0.95, 19.91], [-3.3, 1.9, 21.57], [-1.65, 0.95, 23.24], [-3.31, 1.92, 26.55], [-1.66, 0.96, 28.21], [-3.31, 1.91, 29.88], [-3.29, 3.8, 6.72], [-4.95, 4.76, 8.39], [-3.3, 3.8, 10.05], [-4.95, 4.76, 13.36], [-3.3, 3.81, 15.03], [-4.95, 4.76, 16.7], [-3.3, 3.81, 19.91], [-4.95, 4.76, 21.57], [-3.3, 3.81, 23.24], [-4.95, 4.77, 26.55], [-3.31, 3.82, 28.22], [-4.95, 4.77, 29.89], [-4.94, 6.66, 6.72], [-6.59, 7.61, 8.39], [-4.95, 6.66, 10.05], [-6.6, 7.62, 13.36], [-4.95, 6.67, 15.03], [-6.6, 7.62, 16.7], [-4.95, 6.67, 19.91], [-6.6, 7.62, 21.57], [-4.95, 6.67, 23.24], [-6.6, -3.81, 26.54], [-4.95, 6.67, 28.21], [-6.6, -3.81, 29.87], [-8.24, 6.66, 6.72], [-9.89, -3.82, 8.39], [-8.24, 6.66, 10.05], [-0.0, 1.9, 13.36], [-8.25, -4.76, 15.03], [-0.0, 1.9, 16.7], [-8.25, -4.76, 19.91], [-0.0, 1.9, 21.57], [-8.25, -4.76, 23.24], [-0.0, 1.92, 26.55], [-8.25, -4.75, 28.21], [-0.0, 1.91, 29.87], [-9.89, -1.91, 6.72], [-1.65, 4.76, 8.39], [-9.89, -1.91, 10.05], [-1.65, 4.76, 13.36], [-0.0, 3.81, 15.03], [-1.65, 4.76, 16.7], [-0.0, 3.81, 19.91], [-1.65, 4.76, 21.57], [-0.0, 3.81, 23.24], [-1.66, 4.77, 26.56], [-0.0, 3.82, 28.22], [-1.65, 4.77, 29.88], [-1.64, 6.66, 6.72], [-3.3, 7.61, 8.39], [-1.65, 6.66, 10.05], [-3.3, 7.62, 13.36], [-1.65, 6.67, 15.03], [-3.3, 7.62, 16.7], [-1.65, 6.67, 19.91], [-3.3, 7.62, 21.57], [-1.65, 6.67, 23.24], [-3.3, 7.62, 26.55], [-1.65, 6.67, 28.22], [-3.3, 7.63, 29.87], [-8.24, 0.95, 6.72], [-9.89, 1.9, 8.39], [-8.24, 0.95, 10.05], [-0.0, 7.62, 13.36], [-8.25, 0.95, 15.03], [-0.0, 7.62, 16.7], [-8.25, 0.95, 19.91], [-0.0, 7.62, 21.57], [-8.25, 0.95, 23.24], [-0.01, 7.62, 26.55], [-8.25, 0.96, 28.21], [-0.0, 7.63, 29.88], [-9.89, 3.8, 6.72], [-1.65, 10.47, 8.39], [-9.89, 3.8, 10.05], [-1.65, 10.48, 13.36], [-0.0, 9.52, 15.03], [-1.65, 10.48, 16.7], [-0.0, 9.52, 19.91], [-1.65, 10.48, 21.57], [-0.0, 9.52, 23.24], [-1.65, -0.94, 26.54], [-0.01, 9.53, 28.21], [-1.66, -0.94, 29.86], [-9.33, -4.48, 43.68], [-2.65, 3.01, 43.62], [-2.7, 6.92, 43.19], [-0.72, -0.33, 41.81], [-0.49, 3.1, 41.76], [-3.58, 4.63, 41.71], [-4.9, 6.91, 40.36], [-1.66, 1.3, 39.91], [-1.56, 4.95, 39.85], [-2.72, 7.03, 37.06], [-9.3, -4.66, 36.94], [-2.68, 3.16, 36.57], [-3.95, 5.45, 35.17], [-7.15, 7.05, 35.16], [-0.23, 2.82, 35.11], [-1.59, 5.05, 33.71], [-4.95, 7.1, 33.34], [-1.57, 1.17, 33.29], [-6.03, -2.57, 43.68], [-9.24, -0.8, 43.62], [-9.3, 3.11, 43.19], [-7.32, -4.14, 41.81], [-7.09, -0.71, 41.76], [-0.28, 6.54, 41.71], [-1.6, 8.81, 40.36], [-8.26, -2.51, 39.91], [-8.16, 1.14, 39.85], [-9.38, 3.18, 37.08], [-5.87, -2.67, 36.96], [-9.37, -0.63, 36.59], [-0.75, 7.37, 35.17], [-3.54, 8.93, 35.12], [-7.04, -1.1, 35.13], [-8.25, 1.19, 33.66], [-1.65, 8.86, 33.11], [-8.19, -2.64, 33.18], [-2.73, -0.67, 43.68], [-5.94, 1.11, 43.62], [-6.0, 5.01, 43.19], [-4.02, -2.24, 41.81], [-3.79, 1.19, 41.76], [-6.88, 2.73, 41.71], [-8.2, 5.0, 40.36], [-4.96, -0.6, 39.91], [-4.86, 3.04, 39.85], [-6.06, 5.08, 36.95], [-2.68, -0.74, 37.1], [-6.04, 1.2, 36.56], [-7.44, 3.41, 35.17], [-0.73, 10.53, 35.12], [-3.56, 0.86, 35.14], [-4.92, 3.13, 33.77], [-8.34, 5.15, 33.37], [-4.9, -0.72, 33.37]], "relaxed_positions_A": [[-6.59, -1.91, 6.72], [-8.24, -0.96, 8.39], [-6.59, -1.91, 10.05], [-8.25, -0.95, 13.36], [-6.6, -1.9, 15.03], [-8.25, -0.95, 16.7], [-6.6, -1.9, 19.91], [-8.25, -0.95, 21.57], [-6.6, -1.9, 23.24], [-8.25, -0.95, 26.48], [-6.6, -1.91, 28.14], [-8.24, -0.94, 29.81], [-3.29, 9.52, 6.72], [-4.95, -0.96, 8.39], [-3.3, 9.52, 10.05], [-4.95, -0.95, 13.36], [-3.3, -1.9, 15.03], [-4.95, -0.95, 16.7], [-3.3, -1.9, 19.91], [-4.95, -0.95, 21.57], [-3.3, -1.9, 23.24], [-4.95, -0.95, 26.47], [-3.29, -1.91, 28.14], [-4.95, -0.96, 29.78], [-4.94, 0.95, 6.72], [-6.59, 1.9, 8.39], [-4.95, 0.95, 10.05], [-6.6, 1.9, 13.36], [-4.95, 0.95, 15.03], [-6.6, 1.9, 16.7], [-4.95, 0.95, 19.91], [-6.6, 1.9, 21.57], [-4.95, 0.95, 23.24], [-6.6, 1.91, 26.48], [-4.95, 0.96, 28.14], [-6.59, 1.9, 29.82], [-6.59, 3.8, 6.72], [-8.24, 4.76, 8.39], [-6.59, 3.8, 10.05], [-8.25, 4.76, 13.36], [-6.6, 3.81, 15.03], [-8.25, 4.76, 16.7], [-6.6, 3.81, 19.91], [-8.25, 4.76, 21.57], [-6.6, 3.81, 23.24], [-8.24, 4.76, 26.48], [-6.59, 3.81, 28.15], [-8.25, 4.76, 29.8], [-1.64, 0.95, 6.72], [-3.3, 1.9, 8.39], [-1.65, 0.95, 10.05], [-3.3, 1.9, 13.36], [-1.65, 0.95, 15.03], [-3.3, 1.9, 16.7], [-1.65, 0.95, 19.91], [-3.3, 1.9, 21.57], [-1.65, 0.95, 23.24], [-3.3, 1.91, 26.48], [-1.65, 0.96, 28.14], [-3.3, 1.9, 29.82], [-3.29, 3.8, 6.72], [-4.95, 4.76, 8.39], [-3.3, 3.8, 10.05], [-4.95, 4.76, 13.36], [-3.3, 3.81, 15.03], [-4.95, 4.76, 16.7], [-3.3, 3.81, 19.91], [-4.95, 4.76, 21.57], [-3.3, 3.81, 23.24], [-4.94, 4.76, 26.48], [-3.3, 3.81, 28.15], [-4.95, 4.77, 29.82], [-4.94, 6.66, 6.72], [-6.59, 7.61, 8.39], [-4.95, 6.66, 10.05], [-6.6, 7.62, 13.36], [-4.95, 6.67, 15.03], [-6.6, 7.62, 16.7], [-4.95, 6.67, 19.91], [-6.6, 7.62, 21.57], [-4.95, 6.67, 23.24], [-6.6, -3.81, 26.48], [-4.95, 6.67, 28.15], [-6.6, -3.81, 29.81], [-8.24, 6.66, 6.72], [-9.89, -3.82, 8.39], [-8.24, 6.66, 10.05], [0.0, 1.9, 13.36], [-8.25, -4.76, 15.03], [0.0, 1.9, 16.7], [-8.25, -4.76, 19.91], [0.0, 1.9, 21.57], [-8.25, -4.76, 23.24], [0.0, 1.91, 26.48], [-8.25, -4.76, 28.14], [0.0, 1.9, 29.81], [-9.89, -1.91, 6.72], [-1.65, 4.76, 8.39], [-9.89, -1.91, 10.05], [-1.65, 4.76, 13.36], [0.0, 3.81, 15.03], [-1.65, 4.76, 16.7], [0.0, 3.81, 19.91], [-1.65, 4.76, 21.57], [0.0, 3.81, 23.24], [-1.65, 4.76, 26.49], [0.0, 3.81, 28.15], [-1.65, 4.76, 29.82], [-1.64, 6.66, 6.72], [-3.3, 7.61, 8.39], [-1.65, 6.66, 10.05], [-3.3, 7.62, 13.36], [-1.65, 6.67, 15.03], [-3.3, 7.62, 16.7], [-1.65, 6.67, 19.91], [-3.3, 7.62, 21.57], [-1.65, 6.67, 23.24], [-3.29, 7.61, 26.48], [-1.65, 6.67, 28.15], [-3.3, 7.62, 29.81], [-8.24, 0.95, 6.72], [-9.89, 1.9, 8.39], [-8.24, 0.95, 10.05], [0.0, 7.62, 13.36], [-8.25, 0.95, 15.03], [0.0, 7.62, 16.7], [-8.25, 0.95, 19.91], [0.0, 7.62, 21.57], [-8.25, 0.95, 23.24], [0.0, 7.62, 26.48], [-8.24, 0.96, 28.15], [0.01, 7.62, 29.82], [-9.89, 3.8, 6.72], [-1.65, 10.47, 8.39], [-9.89, 3.8, 10.05], [-1.65, 10.48, 13.36], [0.0, 9.52, 15.03], [-1.65, 10.48, 16.7], [0.0, 9.52, 19.91], [-1.65, 10.48, 21.57], [0.0, 9.52, 23.24], [-1.64, -0.95, 26.47], [-0.0, 9.52, 28.14], [-1.65, -0.94, 29.8], [-9.34, -4.53, 43.74], [-2.65, 2.96, 43.69], [-2.71, 6.87, 43.25], [-0.73, -0.38, 41.88], [-0.5, 3.05, 41.83], [-3.59, 4.58, 41.77], [-4.91, 6.86, 40.42], [-1.67, 1.26, 39.97], [-1.57, 4.9, 39.92], [-2.75, 7.05, 37.09], [-9.32, -4.62, 36.95], [-2.72, 3.16, 36.63], [-3.99, 5.44, 35.21], [-7.1, 7.0, 35.18], [-0.36, 2.76, 35.11], [-1.65, 5.05, 33.73], [-4.94, 7.1, 33.35], [-1.63, 1.16, 33.25], [-6.04, -2.62, 43.74], [-9.25, -0.85, 43.69], [-9.31, 3.06, 43.25], [-7.33, -4.19, 41.88], [-7.1, -0.76, 41.83], [-0.29, 6.49, 41.77], [-1.61, 8.76, 40.42], [-8.26, -2.55, 39.97], [-8.17, 1.09, 39.92], [-9.4, 3.21, 37.07], [-5.92, -2.64, 36.98], [-9.36, -0.64, 36.56], [-0.77, 7.35, 35.17], [-3.54, 9.02, 35.18], [-6.92, -1.0, 35.13], [-8.24, 1.26, 33.72], [-1.66, 8.88, 33.13], [-8.21, -2.6, 33.29], [-2.74, -0.72, 43.74], [-5.95, 1.06, 43.69], [-6.01, 4.96, 43.25], [-4.03, -2.29, 41.88], [-3.8, 1.15, 41.83], [-6.89, 2.68, 41.77], [-8.21, 4.95, 40.42], [-4.96, -0.65, 39.97], [-4.87, 2.99, 39.92], [-6.05, 5.11, 37.04], [-2.72, -0.71, 37.21], [-6.04, 1.24, 36.63], [-7.35, 3.5, 35.21], [-0.85, 10.6, 35.17], [-3.59, 0.87, 35.2], [-4.93, 3.13, 33.78], [-8.36, 5.16, 33.4], [-4.87, -0.68, 33.31]], "largest_force_eV_per_A": 0.071}, "run_times": ["structure search with the learned potential PET-MAD and D3 (198 atoms): 205 s on 16 vCPUs (AMD EPYC).", "r²SCAN+rVV10 potentials and edges of a bulk crystal in our DFT code (6 atoms): 6 s on 16 vCPUs (AMD EPYC).", "HSE06 band edges of a bulk crystal in our DFT code (6 atoms): 15 s on 16 vCPUs (AMD EPYC).", "r²SCAN+rVV10 relaxation of a slab in our DFT code, 3 runs (54 to 198 atoms): 194 to 1,573 s each on 16 vCPUs (AMD EPYC).", "r²SCAN+rVV10 single point of a slab in our DFT code (198 atoms): 414 s on 60 vCPUs (AMD EPYC).", "r²SCAN+rVV10 single point of a slab in our DFT code, 2 runs (54 to 144 atoms): 74 to 499 s each on 16 vCPUs (AMD EPYC)."]}